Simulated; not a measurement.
{"material": "Pm-3m RuAl(100) on Cm AlGa₃N₄(010) [wurtzite (11-20)]", "family": "metals on semiconductors and insulators", "design": {"substrate": "AlGa3N4", "film": "RuAl", "fit": 1}, "method": "One abrupt interface between two stoichiometric slabs in vacuum, at 0 K, with the film strained to the substrate. Indices are on the axes of each space group's standard setting. Each crystal was relaxed beforehand in r²SCAN+rVV10 in VASP. The learned potential PET-MAD ranked its faces and endings, and with D3 chose the arrangement, and but for magnetic metals and some other magnets set the film's thinning and inner displacements and each slab's far face, which DFT holds as they are. r²SCAN+rVV10 in our DFT code (PAW, 480 eV, dipole correction) relaxed up to 6 Å on each side of the interface, and the same atoms of each slab alone, for up to three pairs of endings. The values are those of the pair with the highest work of separation less the cost of its two cuts, which is the potential's less what the bare slabs gain in DFT. Band edges are those of the unstrained bulk crystals in HSE06, plus any spin–orbit shift from r²SCAN in VASP, lined up by the atoms' potentials in each slab's middle, and followed to the interface along any field there.", "check_against_measurements": {"summary": "The barriers were compared with published measurements on 249 pairs, whatever face was measured and with a pair's two barriers related by its measured gap, and were 0.45 eV off for electrons and 0.53 for holes (root mean square), with the largest misses on wide gaps. Their differences between two substrates under one metal beat predicting none, though for electrons only narrowly without the gaps of over 5 eV, but those between two metals on one substrate didn't: they were 0.44 eV off against 0.38, though 70% of those measured at 0.2 eV or more had the right sign. The works were compared with those of 62 pairs, mostly from liquid drops on ceramics or glass and then raised by 28% (the median by which the solid metals' calculated surface energies exceed their liquids' measured surface tensions), and were 0.76 J/m² too high on average, most of all on nitrides, SiC and diamond, and their differences were worse than predicting none (1.04 against 0.54 J/m²). The dipole is unchecked. Where two metals' barriers were calculated to differ by 0.65 eV or more, the measured difference was typically a third of that, so a ranking of metals is the calculation's, and may not hold in real contacts. The 25 electron barriers that were calculated at 0.6 eV or less, with 1.5 eV or more for holes, were 0.5 eV too low on average. About a fifth of the library was added after this comparison: most of its magnets, ordered alloys and semimetals, every crystal of over 24 atoms, and those with Pr, Nd or a noble gas. Eleven electron barriers with those metals, seven of them Cr's, were then 0.77 eV off, or 0.43 without Cr on BN, which was 2.2 eV too low. Three more were stopped unfinished.", "properties": {"electron barrier": {"bar": "missed, with an error in a change of substrate of 0.63 eV, against a bar of 0.40 and 1.31 for predicting no change", "least_change_taken_as_resolved": "0.65 eV"}, "hole barrier": {"bar": "missed, with an error in a change of substrate of 0.80 eV, against a bar of 0.40 and 1.71 for predicting no change", "least_change_taken_as_resolved": "0.8 eV"}}, "failed": {"a barrier's change between two metals on one substrate": "an error of 0.44 eV, against a bar of 0.40 and 0.38 for predicting no change", "work of separation": "an error in a change of 1.04 J/m², against a bar of 0.45 and 0.54 for predicting no change"}}, "known_limit": "Against measurements of liquid metals on crystals with a gap, this method's works of separation did worse than predicting no change. They are those of ideal, clean faces, and can be many times the measured ones, above all on diamond, SiC and nitrides. Our DFT code often warns that a k-mesh, which is shifted off Γ, lacks the crystal's symmetry. For 107 bulk crystals with that warning, the HSE06 gaps were within 0.1 eV of VASP's. Its effect on the slabs is untested.", "warnings": ["AlGa₃N₄ is a small ordered cell, which stands for a crystal whose mixed atoms are usually disordered. Its gap and band edges may differ from a random one's by a few tenths of an eV.", "Nothing tests how far the two crystals would react in time, or whether this interface could be grown. Other faces, endings or oxygen contents can give very different values."], "caution": "Some of these results are doubtful; see the notes after them.", "substrate": {"formula": "AlGa3N4", "space_group": "Cm", "lattice_lengths_A": [11.642, 3.161, 5.475], "face": "(010)", "cells_in_the_ending": 1, "outer_planes_before_relaxing": "AlGa₃N₄, AlGa₃N₄ at 1.6 Å", "on_the_relaxed_bare_face": "each element's outermost atom lies at a depth of 0.0 Å for N, 0.2 Å for Ga and 0.3 Å for Al", "hse06_gap_eV": 3.73, "r2scan_rvv10_gap_without_spin_orbit_coupling_eV": 2.87, "spin_orbit_coupling_included": true, "bare_ionisation_energy_eV": 6.68, "bare_electron_affinity_eV": 2.95}, "film": {"formula": "RuAl", "space_group": "Pm-3m", "lattice_lengths_A": [2.979, 2.979, 2.979], "face": "(100)", "cells_in_the_ending": 1, "outer_planes_before_relaxing": "Ru, Al at 1.5 Å, Ru at 3.0 Å", "on_the_relaxed_bare_face": "each element's outermost atom lies at a depth of 0.0 Å for Ru and 1.4 Å for Al", "note": "The lattice lengths are the unstrained crystal's, and the bare levels the strained film's.", "bare_work_function_eV": 4.49}, "fit": "13 cells of RuAl(100) on 2 of AlGa₃N₄(010), with [02-3] along [101], in 112.5 Å² and 296 atoms; the film is strained by +2.0% and −4.3% in the plane and +1.7% along its normal", "values": {"electron_barrier_eV": 1.55, "hole_barrier_eV": 2.18, "work_of_separation_J_per_m2": 3.28, "shortest_distance_across_A": 1.98, "interface_dipole_eV": -0.02}, "standard_errors": {}, "definitions": {"electron_barrier_eV": "The substrate's conduction edge less the Fermi level.", "hole_barrier_eV": "The Fermi level less the substrate's valence edge.", "work_of_separation_J_per_m2": "The energy to part the interface into two relaxed slabs, with the film still strained.", "shortest_distance_across_A": "The shortest distance between an atom of the substrate and one of the film.", "interface_dipole_eV": "How far joining raises the film's levels against the substrate's, from where a common vacuum level puts them."}, "search": ["the learned potential PET-MAD, with D3's dispersion, relaxed 32 placings of 2 pairs of endings, and has a work of separation of 3.41 J/m² for this one", "AlGa₃N₄ ends, before relaxing and in one cell of its face, in AlGa₃N₄, AlGa₃N₄ at 1.6 Å", "RuAl ends, before relaxing and in one cell of its face, in Ru, Al at 1.5 Å, Ru at 3.0 Å", "AlGa₃N₄'s indices are on its ordered cell's axes, and its (010) is the (11-20) face of its parent wurtzite"], "other_endings": ["in the same DFT with RuAl ending in Al, Ru at 1.5 Å, Al at 3.0 Å, which ranks 1.36 J/m² behind: electron barrier 1.39 eV, hole barrier 2.34 eV, dipole −1.16 eV and work of separation 1.97 J/m², with a bare work function of 3.18 eV for RuAl and Al–N nearest across (its joined cell's furthest atom, of Ru, moved 0.55 Å)"], "bonding": "shortest distance across 1.98 Å (Ru–N, the film's atom first); contacts within 1.17 times their covalent radii and 0.7 Å of both atoms' shortest: Ru–N 14.2 per nm² at 1.98–2.42 Å, Ru–Ga 12.4 per nm² at 2.40–2.67 Å, Ru–Al 3.6 per nm² at 2.41–2.65 Å", "structure": {"cell_A": [[0.001, 10.274, 0.0], [-10.951, 0.0, 0.0], [0.0, 0.0, 43.2]], "symbols": "Ga Ga Ga Al N N N N Ga Ga Ga Al N N N N Ga Ga Ga Al N N N N Ga Ga Ga Al N N N N Ga Ga Ga Al N N N N Ga Ga Ga Al N N N N Ga Ga Ga Al N N N N Ga Ga Ga Al N N N N Ga Ga Ga Al N N N N Ga Ga Ga Al N N N N Ga Ga Ga Al N N N N Ga Ga Ga Al N N N N Ga Ga Ga Al N N N N Ga Ga Ga Al N N N N Ga Ga Ga Al N N N N Ga Ga Ga Al N N N N Ga Ga Ga Al N N N N Ga Ga Ga Al N N N N Ga Ga Ga Al N N N N Ga Ga Ga Al N N N N Ga Ga Ga Al N N N N Ga Ga Ga Al N N N N Ga Ga Ga Al N N N N Ga Ga Ga Al N N N N Al Ru Al Ru Al Ru Al Ru Al Ru Al Ru Al Ru Al Ru Al Ru Al Ru Al Ru Al Ru Al Ru Al Ru Al Ru Al Ru Al Ru Al Ru Al Ru Al Ru Al Ru Al Ru Al Ru Al Ru Al Ru Al Ru Al Ru Al Ru Al Ru Al Ru Al Ru Al Ru Al Ru Al Ru Al Ru Al Ru Al Ru Al Ru Al Ru Al Ru Al Ru Al Ru Al Ru Al Ru Al Ru Al Ru Al Ru Al Ru Al Ru Al Ru Al Ru Al Ru", "substrate_atoms": 192, "positions_from_the_learned_potential_A": [[-2.94, 5.03, 7.1], [-4.39, 2.45, 7.12], [-2.92, 10.17, 7.11], [-4.38, 7.61, 7.14], [-2.72, 3.22, 6.96], [-4.6, 0.65, 6.85], [-2.76, 8.36, 6.91], [-4.57, 5.85, 6.9], [-0.03, 0.0, 8.42], [-1.81, 7.72, 8.43], [-5.49, 5.15, 8.42], [-1.81, 2.59, 8.45], [-5.44, 8.32, 8.49], [-1.83, 5.78, 8.46], [-0.04, 3.2, 8.47], [-1.83, 0.69, 8.46], [-2.74, 5.14, 10.07], [-4.56, 2.58, 10.08], [-2.74, 0.01, 10.08], [-4.55, 7.72, 10.08], [-2.69, 3.17, 10.06], [-4.58, 0.63, 10.04], [-2.76, 8.34, 10.06], [-4.57, 5.81, 10.05], [0.0, 10.27, 11.64], [-1.82, 7.72, 11.64], [-5.47, 5.16, 11.64], [-1.82, 2.59, 11.64], [-5.43, 8.31, 11.64], [-1.82, 5.77, 11.64], [-0.03, 3.21, 11.64], [-1.82, 0.69, 11.64], [-2.74, 5.14, 13.22], [-4.56, 2.58, 13.22], [-2.73, 0.02, 13.22], [-4.56, 7.72, 13.22], [-2.7, 3.17, 13.22], [-4.56, 0.64, 13.22], [-2.77, 8.34, 13.22], [-4.55, 5.83, 13.22], [0.0, 10.27, 14.8], [-1.82, 7.72, 14.8], [-5.47, 5.16, 14.8], [-1.82, 2.59, 14.8], [-5.43, 8.31, 14.8], [-1.82, 5.77, 14.8], [-0.03, 3.21, 14.8], [-1.82, 0.69, 14.8], [-2.74, 5.14, 16.38], [-4.56, 2.58, 16.38], [-2.73, 0.02, 16.38], [-4.56, 7.72, 16.38], [-2.7, 3.17, 16.38], [-4.56, 0.64, 16.38], [-2.77, 8.34, 16.38], [-4.55, 5.83, 16.38], [0.0, 10.27, 17.96], [-1.82, 7.72, 17.96], [-5.47, 5.16, 17.96], [-1.82, 2.59, 17.96], [-5.43, 8.31, 17.96], [-1.82, 5.77, 17.96], [-0.03, 3.21, 17.96], [-1.82, 0.69, 17.96], [-2.73, 5.14, 19.55], [-4.55, 2.6, 19.52], [-2.72, 0.0, 19.52], [-4.54, 7.71, 19.48], [-2.68, 3.18, 19.55], [-4.54, 0.66, 19.51], [-2.75, 8.32, 19.57], [-4.56, 5.81, 19.54], [-10.92, 10.27, 21.07], [-1.8, 7.68, 21.16], [-5.51, 5.17, 21.12], [-1.81, 2.56, 21.11], [-5.47, 8.36, 20.96], [-1.82, 5.74, 21.18], [-0.02, 3.2, 21.22], [-1.77, 0.67, 21.08], [-2.82, 5.01, 22.68], [-4.63, 2.59, 22.64], [-2.67, 0.0, 22.61], [-4.57, 7.79, 22.43], [-2.76, 3.07, 22.64], [-4.48, 0.64, 22.62], [-2.81, 8.36, 22.69], [-4.51, 5.91, 22.58], [-10.81, 10.15, 24.14], [-2.76, 8.04, 24.59], [-5.22, 6.17, 24.36], [-2.43, 2.31, 24.33], [-5.53, 8.26, 23.95], [-2.06, 5.22, 24.43], [-10.66, 2.92, 24.77], [-1.68, 0.59, 24.28], [-8.41, 5.03, 7.1], [-9.87, 2.45, 7.12], [-8.39, 10.17, 7.11], [-9.86, 7.61, 7.14], [-8.2, 3.22, 6.96], [-10.07, 0.65, 6.85], [-8.24, 8.36, 6.91], [-10.05, 5.85, 6.9], [-5.5, 0.0, 8.42], [-7.28, 7.72, 8.43], [-0.01, 5.15, 8.42], [-7.29, 2.59, 8.45], [-10.91, 8.32, 8.49], [-7.3, 5.78, 8.46], [-5.52, 3.2, 8.47], [-7.3, 0.69, 8.46], [-8.22, 5.14, 10.07], [-10.03, 2.58, 10.08], [-8.21, 0.01, 10.08], [-10.03, 7.72, 10.08], [-8.17, 3.17, 10.06], [-10.05, 0.63, 10.04], [-8.24, 8.34, 10.06], [-10.04, 5.81, 10.05], [-5.47, 10.27, 11.64], [-7.3, 7.72, 11.64], [-10.94, 5.16, 11.64], [-7.3, 2.59, 11.64], [-10.91, 8.31, 11.64], [-7.3, 5.77, 11.64], [-5.51, 3.21, 11.64], [-7.29, 0.69, 11.64], [-8.21, 5.14, 13.22], [-10.04, 2.58, 13.22], [-8.2, 0.02, 13.22], [-10.03, 7.72, 13.22], [-8.17, 3.17, 13.22], [-10.04, 0.64, 13.22], [-8.25, 8.34, 13.22], [-10.03, 5.83, 13.22], [-5.47, 10.27, 14.8], [-7.3, 7.72, 14.8], [-10.94, 5.16, 14.8], [-7.3, 2.59, 14.8], [-10.91, 8.31, 14.8], [-7.3, 5.77, 14.8], [-5.51, 3.21, 14.8], [-7.29, 0.69, 14.8], [-8.21, 5.14, 16.38], [-10.04, 2.58, 16.38], [-8.2, 0.02, 16.38], [-10.03, 7.72, 16.38], [-8.17, 3.17, 16.38], [-10.04, 0.64, 16.38], [-8.25, 8.34, 16.38], [-10.03, 5.83, 16.38], [-5.47, 10.27, 17.96], [-7.3, 7.72, 17.96], [-10.94, 5.16, 17.96], [-7.3, 2.59, 17.96], [-10.91, 8.31, 17.96], [-7.3, 5.77, 17.96], [-5.51, 3.21, 17.96], [-7.29, 0.69, 17.96], [-8.22, 5.15, 19.55], [-10.04, 2.6, 19.56], [-8.2, 0.01, 19.5], [-10.04, 7.71, 19.54], [-8.19, 3.2, 19.53], [-10.03, 0.65, 19.52], [-8.26, 8.34, 19.53], [-10.05, 5.81, 19.57], [-5.47, 0.03, 21.07], [-7.3, 7.72, 21.1], [-10.93, 5.14, 21.16], [-7.32, 2.62, 21.09], [-10.9, 8.31, 21.14], [-7.35, 5.77, 21.19], [-5.54, 3.23, 21.09], [-7.27, 0.73, 21.03], [-8.19, 5.13, 22.85], [-10.04, 2.6, 22.84], [-8.18, 0.07, 22.56], [-9.95, 7.73, 22.68], [-8.17, 3.18, 22.72], [-10.0, 0.67, 22.63], [-8.24, 8.41, 22.62], [-10.04, 5.84, 22.76], [-5.15, 0.06, 24.31], [-7.43, 8.41, 24.39], [-0.25, 5.83, 24.29], [-7.21, 2.47, 24.2], [-10.61, 8.27, 24.37], [-7.09, 5.59, 24.41], [-5.42, 3.05, 24.37], [-7.09, 0.6, 24.03], [-8.13, 4.83, 36.35], [-10.23, 5.22, 35.04], [-8.13, 4.82, 33.49], [-10.23, 5.22, 32.01], [-8.1, 4.81, 30.51], [-10.2, 5.23, 29.06], [-8.0, 4.69, 27.68], [-9.95, 5.3, 26.27], [-7.28, 8.78, 36.35], [-9.39, 9.17, 35.04], [-7.28, 8.77, 33.49], [-9.39, 9.17, 32.01], [-7.27, 8.76, 30.51], [-9.36, 9.22, 29.03], [-7.27, 8.68, 27.46], [-9.39, 9.0, 25.94], [-5.6, 6.41, 36.35], [-7.7, 6.8, 35.04], [-5.6, 6.4, 33.49], [-7.7, 6.8, 32.01], [-5.58, 6.4, 30.5], [-7.67, 6.79, 29.0], [-5.56, 6.35, 27.44], [-7.87, 6.47, 25.97], [-6.44, 2.45, 36.35], [-8.55, 2.85, 35.04], [-6.44, 2.45, 33.49], [-8.55, 2.85, 32.01], [-6.43, 2.44, 30.51], [-8.55, 2.77, 29.04], [-6.51, 2.4, 27.49], [-8.98, 2.92, 25.94], [-4.76, 0.08, 36.35], [-6.86, 0.48, 35.04], [-4.76, 0.08, 33.49], [-6.86, 0.48, 32.01], [-4.76, 0.08, 30.49], [-6.88, 0.45, 29.0], [-4.8, 0.1, 27.45], [-7.01, 0.42, 26.06], [-3.07, 7.99, 36.35], [-5.18, 8.38, 35.04], [-3.07, 7.98, 33.49], [-5.18, 8.38, 32.01], [-3.09, 7.99, 30.5], [-5.18, 8.37, 28.97], [-3.01, 7.99, 27.47], [-5.05, 8.34, 25.98], [-1.39, 5.62, 36.35], [-3.49, 6.01, 35.04], [-1.39, 5.61, 33.49], [-3.49, 6.01, 32.01], [-1.39, 5.62, 30.52], [-3.49, 6.01, 28.98], [-1.32, 5.69, 27.6], [-3.22, 5.96, 25.89], [-3.91, 4.03, 36.35], [-6.02, 4.43, 35.04], [-3.91, 4.03, 33.49], [-6.02, 4.43, 32.01], [-3.91, 4.03, 30.51], [-5.96, 4.4, 28.97], [-3.9, 4.05, 27.42], [-6.14, 4.34, 25.83], [-2.23, 1.66, 36.35], [-4.33, 2.06, 35.04], [-2.23, 1.66, 33.49], [-4.33, 2.06, 32.01], [-2.25, 1.67, 30.5], [-4.34, 2.06, 28.96], [-2.28, 1.77, 27.47], [-4.47, 2.14, 25.87], [-0.54, 9.57, 36.35], [-2.65, 9.96, 35.04], [-0.54, 9.56, 33.49], [-2.65, 9.96, 32.01], [-0.55, 9.58, 30.53], [-2.67, 9.98, 28.98], [-0.57, 9.58, 27.49], [-2.67, 10.1, 25.95], [-9.81, 7.2, 36.35], [-0.96, 7.59, 35.04], [-9.81, 7.19, 33.49], [-0.96, 7.59, 32.01], [-9.79, 7.21, 30.53], [-0.98, 7.64, 29.04], [-9.83, 7.29, 27.68], [-0.79, 7.64, 25.97], [-10.65, 3.24, 36.35], [-1.81, 3.64, 35.04], [-10.65, 3.24, 33.49], [-1.81, 3.64, 32.01], [-10.67, 3.24, 30.53], [-1.83, 3.66, 28.99], [-10.69, 3.25, 27.72], [-1.45, 3.86, 25.85], [-8.97, 0.87, 36.35], [-0.12, 1.27, 35.04], [-8.97, 0.87, 33.49], [-0.12, 1.27, 32.01], [-8.98, 0.86, 30.55], [-0.16, 1.24, 29.01], [-9.09, 0.85, 27.41], [-0.3, 1.41, 25.94]], "relaxed_positions_A": [[-2.94, 5.03, 7.1], [-4.39, 2.45, 7.12], [-2.92, 10.17, 7.11], [-4.38, 7.61, 7.14], [-2.72, 3.22, 6.96], [-4.6, 0.65, 6.85], [-2.76, 8.36, 6.91], [-4.57, 5.85, 6.9], [-0.03, 0.0, 8.42], [-1.81, 7.72, 8.43], [-5.49, 5.15, 8.42], [-1.81, 2.59, 8.45], [-5.44, 8.32, 8.49], [-1.83, 5.78, 8.46], [-0.04, 3.2, 8.47], [-1.83, 0.69, 8.46], [-2.74, 5.14, 10.07], [-4.56, 2.58, 10.08], [-2.74, 0.01, 10.08], [-4.55, 7.72, 10.08], [-2.69, 3.17, 10.06], [-4.58, 0.63, 10.04], [-2.76, 8.34, 10.06], [-4.57, 5.81, 10.05], [0.0, 10.27, 11.64], [-1.82, 7.72, 11.64], [-5.47, 5.16, 11.64], [-1.82, 2.59, 11.64], [-5.43, 8.31, 11.64], [-1.82, 5.77, 11.64], [-0.03, 3.21, 11.64], [-1.82, 0.69, 11.64], [-2.74, 5.14, 13.22], [-4.56, 2.58, 13.22], [-2.73, 0.02, 13.22], [-4.56, 7.72, 13.22], [-2.7, 3.17, 13.22], [-4.56, 0.64, 13.22], [-2.77, 8.34, 13.22], [-4.55, 5.83, 13.22], [0.0, 10.27, 14.8], [-1.82, 7.72, 14.8], [-5.47, 5.16, 14.8], [-1.82, 2.59, 14.8], [-5.43, 8.31, 14.8], [-1.82, 5.77, 14.8], [-0.03, 3.21, 14.8], [-1.82, 0.69, 14.8], [-2.74, 5.14, 16.38], [-4.56, 2.58, 16.38], [-2.73, 0.02, 16.38], [-4.56, 7.72, 16.38], [-2.7, 3.17, 16.38], [-4.56, 0.64, 16.38], [-2.77, 8.34, 16.38], [-4.55, 5.83, 16.38], [0.0, 10.27, 17.96], [-1.82, 7.72, 17.96], [-5.47, 5.16, 17.96], [-1.82, 2.59, 17.96], [-5.43, 8.31, 17.96], [-1.82, 5.77, 17.96], [-0.03, 3.21, 17.96], [-1.82, 0.69, 17.96], [-2.73, 5.13, 19.56], [-4.55, 2.59, 19.53], [-2.72, 0.0, 19.53], [-4.54, 7.71, 19.49], [-2.68, 3.18, 19.55], [-4.54, 0.65, 19.52], [-2.75, 8.32, 19.56], [-4.55, 5.81, 19.53], [-10.92, 10.29, 21.11], [-1.8, 7.68, 21.16], [-5.5, 5.16, 21.11], [-1.81, 2.56, 21.13], [-5.47, 8.35, 20.98], [-1.81, 5.74, 21.17], [-0.03, 3.2, 21.23], [-1.77, 0.67, 21.08], [-2.8, 5.0, 22.69], [-4.65, 2.59, 22.66], [-2.68, 0.0, 22.63], [-4.57, 7.77, 22.47], [-2.77, 3.06, 22.66], [-4.49, 0.63, 22.62], [-2.81, 8.35, 22.68], [-4.5, 5.88, 22.58], [-10.86, 10.16, 24.2], [-2.7, 7.99, 24.59], [-5.19, 6.07, 24.38], [-2.5, 2.28, 24.38], [-5.55, 8.22, 23.99], [-2.02, 5.22, 24.42], [-10.57, 3.07, 24.83], [-1.74, 0.58, 24.3], [-8.41, 5.03, 7.1], [-9.87, 2.45, 7.12], [-8.39, 10.17, 7.11], [-9.86, 7.61, 7.14], [-8.2, 3.22, 6.96], [-10.07, 0.65, 6.85], [-8.24, 8.36, 6.91], [-10.05, 5.85, 6.9], [-5.5, 0.0, 8.42], [-7.28, 7.72, 8.43], [-0.01, 5.15, 8.42], [-7.29, 2.59, 8.45], [-10.91, 8.32, 8.49], [-7.3, 5.78, 8.46], [-5.52, 3.2, 8.47], [-7.3, 0.69, 8.46], [-8.22, 5.14, 10.07], [-10.03, 2.58, 10.08], [-8.21, 0.01, 10.08], [-10.03, 7.72, 10.08], [-8.17, 3.17, 10.06], [-10.05, 0.63, 10.04], [-8.24, 8.34, 10.06], [-10.04, 5.81, 10.05], [-5.47, 10.27, 11.64], [-7.3, 7.72, 11.64], [-10.94, 5.16, 11.64], [-7.3, 2.59, 11.64], [-10.91, 8.31, 11.64], [-7.3, 5.77, 11.64], [-5.51, 3.21, 11.64], [-7.29, 0.69, 11.64], [-8.21, 5.14, 13.22], [-10.04, 2.58, 13.22], [-8.2, 0.02, 13.22], [-10.03, 7.72, 13.22], [-8.17, 3.17, 13.22], [-10.04, 0.64, 13.22], [-8.25, 8.34, 13.22], [-10.03, 5.83, 13.22], [-5.47, 10.27, 14.8], [-7.3, 7.72, 14.8], [-10.94, 5.16, 14.8], [-7.3, 2.59, 14.8], [-10.91, 8.31, 14.8], [-7.3, 5.77, 14.8], [-5.51, 3.21, 14.8], [-7.29, 0.69, 14.8], [-8.21, 5.14, 16.38], [-10.04, 2.58, 16.38], [-8.2, 0.02, 16.38], [-10.03, 7.72, 16.38], [-8.17, 3.17, 16.38], [-10.04, 0.64, 16.38], [-8.25, 8.34, 16.38], [-10.03, 5.83, 16.38], [-5.47, 10.27, 17.96], [-7.3, 7.72, 17.96], [-10.94, 5.16, 17.96], [-7.3, 2.59, 17.96], [-10.91, 8.31, 17.96], [-7.3, 5.77, 17.96], [-5.51, 3.21, 17.96], [-7.29, 0.69, 17.96], [-8.22, 5.15, 19.56], [-10.05, 2.59, 19.58], [-8.21, 0.02, 19.51], [-10.04, 7.72, 19.54], [-8.2, 3.2, 19.52], [-10.03, 0.65, 19.53], [-8.26, 8.34, 19.52], [-10.05, 5.82, 19.56], [-5.48, 0.02, 21.08], [-7.3, 7.72, 21.09], [-10.93, 5.14, 21.15], [-7.33, 2.61, 21.09], [-10.91, 8.32, 21.14], [-7.33, 5.78, 21.17], [-5.55, 3.22, 21.08], [-7.28, 0.72, 21.05], [-8.17, 5.14, 22.83], [-10.04, 2.63, 22.89], [-8.19, 0.07, 22.61], [-9.95, 7.75, 22.68], [-8.17, 3.2, 22.7], [-10.01, 0.68, 22.68], [-8.23, 8.41, 22.61], [-10.02, 5.86, 22.71], [-5.2, 0.12, 24.35], [-7.44, 8.22, 24.37], [-0.21, 5.88, 24.27], [-7.25, 2.51, 24.22], [-10.61, 8.28, 24.37], [-7.09, 5.62, 24.39], [-5.45, 3.02, 24.36], [-7.08, 0.66, 24.04], [-8.16, 4.76, 36.39], [-10.26, 5.15, 35.08], [-8.15, 4.76, 33.53], [-10.26, 5.15, 32.06], [-8.12, 4.75, 30.56], [-10.22, 5.16, 29.1], [-8.04, 4.61, 27.72], [-10.0, 5.0, 26.17], [-7.31, 8.71, 36.39], [-9.42, 9.11, 35.08], [-7.31, 8.71, 33.53], [-9.42, 9.11, 32.06], [-7.28, 8.7, 30.54], [-9.38, 9.12, 29.04], [-7.23, 8.54, 27.49], [-9.34, 8.99, 25.97], [-5.63, 6.34, 36.39], [-7.73, 6.73, 35.08], [-5.63, 6.34, 33.53], [-7.73, 6.74, 32.06], [-5.61, 6.34, 30.53], [-7.69, 6.7, 29.02], [-5.54, 6.3, 27.43], [-8.0, 6.36, 25.99], [-6.47, 2.39, 36.39], [-8.57, 2.78, 35.08], [-6.47, 2.39, 33.53], [-8.57, 2.78, 32.06], [-6.46, 2.37, 30.54], [-8.58, 2.73, 29.11], [-6.58, 2.33, 27.5], [-8.88, 2.75, 26.1], [-4.79, 0.02, 36.39], [-6.89, 0.41, 35.08], [-4.78, 0.02, 33.53], [-6.89, 0.41, 32.06], [-4.8, 0.02, 30.51], [-6.92, 0.37, 28.99], [-4.9, 0.1, 27.46], [-7.38, 0.23, 25.99], [-3.1, 7.92, 36.39], [-5.2, 8.32, 35.08], [-3.1, 7.92, 33.53], [-5.2, 8.32, 32.06], [-3.1, 7.94, 30.53], [-5.17, 8.3, 28.97], [-2.97, 7.92, 27.5], [-4.95, 8.39, 25.96], [-1.42, 5.55, 36.39], [-3.52, 5.94, 35.08], [-1.41, 5.55, 33.53], [-3.52, 5.94, 32.06], [-1.42, 5.57, 30.55], [-3.51, 5.95, 29.0], [-1.31, 5.62, 27.65], [-3.22, 5.96, 25.92], [-3.94, 3.97, 36.39], [-6.05, 4.36, 35.08], [-3.94, 3.97, 33.53], [-6.05, 4.36, 32.06], [-3.94, 3.97, 30.56], [-5.98, 4.34, 29.01], [-3.91, 4.02, 27.44], [-6.18, 4.3, 25.87], [-2.26, 1.6, 36.39], [-4.36, 1.99, 35.08], [-2.26, 1.6, 33.53], [-4.36, 1.99, 32.06], [-2.3, 1.6, 30.55], [-4.39, 2.02, 28.98], [-2.32, 1.76, 27.48], [-4.48, 2.1, 25.93], [-0.57, 9.5, 36.39], [-2.68, 9.9, 35.08], [-0.57, 9.5, 33.53], [-2.68, 9.9, 32.06], [-0.58, 9.51, 30.57], [-2.71, 9.94, 28.97], [-0.58, 9.55, 27.5], [-2.74, 10.06, 25.99], [-9.84, 7.13, 36.39], [-0.99, 7.52, 35.08], [-9.84, 7.13, 33.53], [-0.99, 7.53, 32.06], [-9.81, 7.15, 30.56], [-0.99, 7.58, 29.06], [-9.86, 7.16, 27.68], [-0.77, 7.58, 26.01], [-10.68, 3.18, 36.39], [-1.84, 3.57, 35.08], [-10.68, 3.18, 33.53], [-1.83, 3.57, 32.06], [-10.7, 3.18, 30.58], [-1.88, 3.61, 29.05], [-10.74, 3.18, 27.8], [-1.5, 3.86, 25.9], [-9.0, 0.81, 36.39], [-0.15, 1.2, 35.08], [-9.0, 0.81, 33.53], [-0.15, 1.2, 32.06], [-9.01, 0.78, 30.58], [-0.23, 1.18, 29.08], [-9.18, 0.82, 27.6], [-0.28, 1.46, 26.0]], "largest_force_eV_per_A": 0.033}, "notes_on_the_results": {"warnings": ["The crystals have begun to react or mix, and the values include that. These atoms have lost at least half of their shortest bonds to their own crystal, and are bonded to the other: 1 Ga of AlGa₃N₄ (from N to Ru) and 1 N of AlGa₃N₄ (from Al to Ru)."]}, "run_times": ["structure search with the learned potential PET-MAD and D3 (296 atoms): 718 s on 16 vCPUs (AMD EPYC).", "r²SCAN+rVV10 potentials and edges of a bulk crystal in our DFT code (8 atoms): 8 s on 16 vCPUs (Intel Xeon).", "HSE06 band edges of a bulk crystal in our DFT code (8 atoms): 14 s on 16 vCPUs (Intel Xeon).", "r²SCAN+rVV10 relaxation of a slab in our DFT code, 5 runs (104 to 296 atoms): 108 to 2,614 s each on 16 vCPUs (AMD EPYC).", "r²SCAN+rVV10 single point of a slab in our DFT code, 2 runs (296 atoms): 536 to 956 s each on 60 vCPUs (Intel Xeon).", "r²SCAN+rVV10 single point of a slab in our DFT code, 3 runs (104 to 192 atoms): 135 to 204 s each on 16 vCPUs (AMD EPYC, Intel Xeon)."]}